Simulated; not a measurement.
{"formula": "Ag4ZnIn7", "space_group": "P-3m1", "property": "Bader charges", "method": {"name": "r²SCAN, with Bader's analysis of the density", "program": "our DFT code", "known_error": "In our tests on over 100 crystals, our DFT code's and VASP's mean charges of an element differed by 0.01 e in the median, and by about 0.3 e at most, in perchlorates, where our DFT code's match a calculation with all the electrons."}, "notes": ["Sites are numbered by element in the order of the structure's list, and are given only where an element's atoms differ by 0.05 e or more.", "A Bader charge is not an oxidation state: in a salt it's usually smaller, and in an alloy it also counts how the atoms share the space.", "Our own script averages the atoms' charges, and gives any maximum of the density on a bond between two like atoms of a non-metal or metalloid to those atoms.", "Electrons between the atoms, as in an electride, count as an atom's unless the density has a maximum there."], "structure": {"cell": {"a": 3.321, "c": 27.072}, "sites": [["Ag", "2d", "1/3", "2/3", 0.161], ["Ag", "2d", "1/3", "2/3", 0.4177], ["Zn", "1a", 0, 0, 0], ["In", "1b", 0, 0, 0.5], ["In", "2c", 0, 0, 0.2422], ["In", "2d", "1/3", "2/3", 0.6638], ["In", "2d", "1/3", "2/3", 0.9206]], "relaxed_in": "r²SCAN", "starting_structure": "a guess, made by putting other elements into a known structure and scaling its cell"}, "values": {"mean_charges_e": {"Ag": -0.25, "Zn": -0.04, "In": 0.15}, "charges_of_unlike_sites_e": {"In1": 0.25, "In2": 0.12, "In3": 0.13, "In4": 0.15}, "mean_basin_volumes_Å3": {"Ag": 21.0, "Zn": 18.2, "In": 22.4}}, "ground_state": {"method": "r²SCAN", "program": "our DFT code", "energy_above_hull_meV_per_atom": 82, "magnetic_order": "none"}, "run_times": {"this_property": ["Our DFT code, r²SCAN single point with Bader charges (12 atoms, 441 k-points): 47 s on 4 vCPUs (AMD EPYC)."]}}